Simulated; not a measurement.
{"material": "P2/c Lu₂WO₆(100) on F-43m BeSe(110)", "family": "junctions of semiconductors and insulators", "design": {"substrate": "BeSe", "film": "Lu2WO6", "fit": 1}, "method": "One abrupt interface between two stoichiometric slabs in vacuum, at 0 K, with the film strained to the substrate. Indices are on the axes of each space group's standard setting. Each crystal was relaxed beforehand in r²SCAN+rVV10 in VASP. The learned potential PET-MAD ranked its faces and endings, and with D3 chose the arrangement, and but for magnetic metals and some other magnets set the film's thinning and inner displacements and each slab's far face, which DFT holds as they are. r²SCAN+rVV10 in our DFT code (PAW, 480 eV, dipole correction) relaxed up to 6 Å on each side of the interface, and the same atoms of each slab alone, for up to three pairs of endings. The values are those of the pair with the highest work of separation less the cost of its two cuts, which is the potential's less what the bare slabs gain in DFT. That pair's bare film is then compared, by its shape, with a table, made once beforehand, of the substrates that this library's calculations relaxed for the same cut of its face. Here the most like of them lies clearly above the lowest in a cell that tiles this one, of those with no more paired anions. So the film is also started from that lowest slab, strained to fit, and relaxed and run in the same way as the search's. It ends 0.20 J/m² lower, so the work of separation, the film's bare levels and the dipole are that film's. The field that carries the film's band edges to the interface in the joined cell is still fitted with the search's own film. Band edges are those of the unstrained bulk crystals in HSE06, plus any spin–orbit shift, lined up by the atoms' potentials in each slab's middle, and followed to the interface along any field there. The spin–orbit shifts of BeSe and Lu₂WO₆ are from r²SCAN in VASP.", "check_against_measurements": {"summary": "The valence offsets were compared with published measurements on 103 pairs, whatever face was measured, and the conduction offsets on 40, many of them derived from measured gaps. They were 0.91 and 0.93 eV off (root mean square). Half of the valence offsets were within 0.38 eV, but 19 missed by over 1 eV, and the worst by 3.9 eV. Sorted afterwards, those with a face that is said to be made neutral by a partly filled plane, or with a warning of a field, did no better than predicting no change, and those with a gap of over 6 eV were about 1.2 eV off. The work and the dipole are unchecked. About a fifth of the library was added after this comparison: most of its magnets, ordered alloys and semimetals, every crystal of over 24 atoms, and those with Pr, Nd or a noble gas.", "properties": {"valence offset": {"bar": "missed, with a mean error in a change of 0.92 eV, against a bar of 0.35 and 1.76 for predicting no change", "least_change_taken_as_resolved": "0.95 eV"}, "conduction offset": {"bar": "missed, with a mean error in a change of 0.70 eV, against a bar of 0.35 and 1.42 for predicting no change", "least_change_taken_as_resolved": "0.95 eV"}}}, "known_limit": "Where our DFT code holds a lanthanide's 4f shell in the core, it uses pslibrary's PAW files with an added f projector. That projector was set by agreement with VASP, so a repeat in VASP isn't wholly independent. Our DFT code often warns that a k-mesh, which is shifted off Γ, lacks the crystal's symmetry. For 107 bulk crystals with that warning, the HSE06 gaps were within 0.1 eV of VASP's. Its effect on the slabs is untested.", "warnings": ["The 4f electrons of Lu are held in the core, as for a trivalent atom, by pslibrary's PAW files with an added f projector that was set by agreement with VASP.", "Only those faces of Lu₂WO₆ that have small cells were tried, so it may have one of lower energy.", "Nothing tests how far the two crystals would react in time, or whether this interface could be grown. Other faces, endings or oxygen contents can give very different values."], "caution": "Some of these results are doubtful; see the notes after them.", "substrate": {"formula": "BeSe", "space_group": "F-43m", "lattice_lengths_A": [5.156, 5.156, 5.156], "face": "(110)", "cells_in_the_ending": 1, "outer_planes_before_relaxing": "BeSe, BeSe at 1.8 Å", "on_the_relaxed_bare_face": "each element's outermost atom lies at a depth of 0.0 Å for Se and 0.5 Å for Be", "hse06_gap_eV": 3.34, "r2scan_rvv10_gap_without_spin_orbit_coupling_eV": 3.06, "spin_orbit_coupling_included": true, "bare_ionisation_energy_eV": 6.39, "bare_electron_affinity_eV": 3.05}, "film": {"formula": "Lu2WO6", "space_group": "P2/c", "lattice_lengths_A": null, "face": "(100)", "cells_in_the_ending": 1, "outer_planes_before_relaxing": "LuO₂, O₂ at 1.1 Å, W₂O₂ at 1.7 Å, Lu₂O₂ at 2.2 Å (the cut goes through a plane of Lu₂O₄, and leaves it partly filled, with LuO₂)", "on_the_relaxed_bare_face": "each element's outermost atom lies at a depth of 0.0 Å for O, 0.6 Å for Lu and 1.5 Å for W", "note": "The lattice lengths are the unstrained crystal's, and the bare levels the strained film's.", "hse06_gap_eV": 4.74, "r2scan_rvv10_gap_without_spin_orbit_coupling_eV": 3.73, "spin_orbit_coupling_included": true, "bare_ionisation_energy_eV": 7.56, "bare_electron_affinity_eV": 2.82}, "fit": null, "values": {"valence_offset_eV": -3.21, "conduction_offset_eV": -1.8, "work_of_separation_J_per_m2": 0.98, "shortest_distance_across_A": 1.53, "interface_dipole_eV": -2.04, "alignment": "staggered (type II), with the lower conduction edge in Lu₂WO₆ and the higher valence edge in BeSe"}, "standard_errors": {}, "definitions": {"valence_offset_eV": "The film's valence edge less the substrate's.", "conduction_offset_eV": "The film's conduction edge less the substrate's.", "work_of_separation_J_per_m2": "The energy to part the interface into two relaxed slabs, with the film still strained.", "shortest_distance_across_A": "The shortest distance between an atom of the substrate and one of the film.", "interface_dipole_eV": "How far joining raises the film's levels against the substrate's, from where a common vacuum level puts them."}, "search": ["the learned potential PET-MAD, with D3's dispersion, relaxed 32 placings of 2 pairs of endings, and has a work of separation of 1.24 J/m² for this one, against its own bare slabs", "BeSe ends, before relaxing and in one cell of its face, in BeSe, BeSe at 1.8 Å", "Lu₂WO₆ ends, before relaxing and in one cell of its face, in LuO₂, O₂ at 1.1 Å, W₂O₂ at 1.7 Å, Lu₂O₂ at 2.2 Å (the cut goes through a plane of Lu₂O₄, and leaves it partly filled, with LuO₂)"], "other_endings": ["with Lu₂WO₆ ending in another arrangement of the same planes, the search's own cells rank 0.19 J/m² behind in the same DFT, and that pair was taken no further"], "bonding": "shortest distance across 1.53 Å (O–Be, the film's atom first); contacts within 1.17 times their covalent radii and 0.7 Å of both atoms' shortest: O–Be 3.5 per nm² at 1.53–1.62 Å, Lu–Se 1.8 per nm² at 2.64 Å, W–Se 1.8 per nm² at 3.07 Å", "structure": {"cell_A": [[0.0, 5.156, 0.0], [-10.936, 0.0, 0.0], [0.0, 0.0, 53.76]], "symbols": "Be Se Be Se Be Se Be Se Be Se Be Se Be Se Be Se Be Se Be Se Be Se Be Se Be Se Be Se Be Se Be Se Be Se Be Se Be Se Be Se Be Se Be Se Be Se Be Se Be Se Be Se Be Se Be Se Be Se Be Se O Lu O O O O O W W O O Lu Lu O O O O Lu Lu O O O O Lu Lu O O W W O O O O O O Lu Lu O O O O O O W W O O Lu Lu O O O O Lu Lu O O O O Lu Lu O O W W O O O O O O Lu Lu O O O O O O W W O O Lu Lu O O O O Lu Lu O O O O Lu Lu O O W W O O O O O Lu O", "substrate_atoms": 60, "positions_from_the_learned_potential_A": [[-5.47, 2.21, 7.38], [-7.29, 1.21, 6.83], [-7.29, 0.01, 8.71], [-5.47, 3.87, 8.77], [-5.47, 2.57, 10.6], [-7.29, 1.28, 10.58], [-7.29, 0.0, 12.4], [-5.47, 3.87, 12.4], [-5.47, 2.58, 14.22], [-7.29, 1.29, 14.22], [-7.29, 0.0, 16.04], [-5.47, 3.87, 16.04], [-5.47, 2.58, 17.87], [-7.29, 1.29, 17.87], [-7.28, 5.14, 19.67], [-5.45, 3.87, 19.66], [-5.49, 2.58, 21.48], [-7.28, 1.29, 21.45], [-7.22, 0.04, 23.33], [-5.51, 3.73, 23.34], [-1.82, 2.21, 7.38], [-3.64, 1.21, 6.83], [-3.64, 0.01, 8.71], [-1.82, 3.87, 8.77], [-1.82, 2.57, 10.6], [-3.64, 1.28, 10.58], [-3.65, 0.0, 12.4], [-1.82, 3.87, 12.4], [-1.82, 2.58, 14.22], [-3.65, 1.29, 14.22], [-3.65, 0.0, 16.04], [-1.82, 3.87, 16.04], [-1.82, 2.58, 17.87], [-3.65, 1.29, 17.87], [-3.63, 0.0, 19.69], [-1.82, 3.85, 19.72], [-1.79, 2.58, 21.61], [-3.64, 1.28, 21.53], [-3.69, 4.76, 22.95], [-1.85, 3.8, 23.5], [-9.11, 2.21, 7.38], [-10.93, 1.21, 6.83], [-10.93, 0.01, 8.71], [-9.11, 3.87, 8.77], [-9.11, 2.57, 10.6], [-10.94, 1.28, 10.58], [-10.94, 0.0, 12.4], [-9.11, 3.87, 12.4], [-9.11, 2.58, 14.22], [-10.94, 1.29, 14.22], [-10.94, 0.0, 16.04], [-9.11, 3.87, 16.04], [-9.11, 2.58, 17.87], [-10.94, 1.29, 17.87], [-0.02, 0.01, 19.73], [-9.13, 3.88, 19.62], [-9.12, 2.54, 21.38], [-0.02, 1.28, 21.57], [-10.9, 0.03, 23.59], [-9.07, 3.97, 23.0], [-10.22, 1.91, 46.93], [-8.37, 0.78, 46.58], [-7.21, 2.37, 46.67], [-6.35, 4.95, 46.09], [-1.01, 3.79, 46.09], [-9.23, 4.14, 45.38], [-3.8, 3.99, 45.12], [-5.06, 0.17, 44.9], [-10.6, 2.82, 45.44], [-3.56, 1.31, 44.87], [-8.86, 1.6, 44.67], [-1.89, 5.04, 44.56], [-7.33, 3.08, 44.76], [-0.47, 1.48, 44.42], [-5.89, 1.58, 43.99], [-5.68, 4.24, 43.5], [-0.2, 3.94, 43.58], [-9.65, 0.3, 43.13], [-4.11, 2.7, 43.16], [-8.16, 3.89, 42.69], [-2.71, 4.32, 42.68], [-2.44, 1.64, 42.12], [-7.98, 1.36, 41.99], [-0.95, 3.18, 41.69], [-6.46, 5.08, 41.61], [-10.33, 1.71, 41.59], [-4.82, 1.4, 41.54], [-8.68, 2.81, 41.08], [-3.2, 0.29, 41.04], [-4.48, 4.05, 40.98], [-9.97, 4.25, 41.02], [-7.04, 3.32, 40.43], [-1.58, 4.84, 40.4], [-1.16, 2.22, 39.59], [-6.62, 0.78, 39.57], [-10.59, 0.59, 39.47], [-5.14, 2.49, 39.47], [-3.62, 0.87, 39.34], [-9.11, 2.31, 39.36], [-8.69, 4.92, 38.5], [-3.21, 3.39, 38.53], [-0.31, 4.19, 37.95], [-5.75, 3.99, 37.92], [-7.04, 0.28, 37.85], [-1.59, 2.79, 37.89], [-5.41, 1.36, 37.37], [-10.87, 1.67, 37.4], [-3.81, 5.08, 37.27], [-9.29, 3.16, 37.3], [-2.29, 1.42, 36.86], [-7.79, 1.7, 36.88], [-7.55, 4.33, 36.25], [-2.1, 3.93, 36.26], [-0.6, 0.32, 35.82], [-6.07, 2.77, 35.83], [-10.06, 3.91, 35.4], [-4.58, 4.31, 35.39], [-4.38, 1.66, 34.79], [-9.82, 1.39, 34.78], [-2.87, 3.16, 34.37], [-8.33, 5.08, 34.35], [-1.26, 1.72, 34.27], [-6.74, 1.41, 34.25], [-10.58, 2.81, 33.8], [-5.09, 0.29, 33.76], [-6.37, 4.05, 33.7], [-0.92, 4.25, 33.73], [-8.93, 3.32, 33.15], [-3.47, 4.84, 33.12], [-3.06, 2.22, 32.31], [-8.51, 0.78, 32.29], [-1.55, 0.59, 32.18], [-7.03, 2.49, 32.18], [-5.51, 0.87, 32.06], [-0.07, 2.31, 32.08], [-10.58, 4.92, 31.21], [-5.11, 3.39, 31.24], [-2.22, 4.23, 30.63], [-7.66, 4.03, 30.6], [-8.94, 0.29, 30.57], [-3.48, 2.81, 30.62], [-7.29, 1.41, 30.07], [-1.86, 1.7, 30.11], [-5.7, 5.11, 30.02], [-0.23, 3.16, 30.04], [-4.24, 1.48, 29.51], [-9.66, 1.73, 29.62], [-9.5, 4.36, 28.94], [-4.02, 3.96, 28.95], [-2.57, 0.39, 28.47], [-7.99, 2.81, 28.53], [-1.05, 3.93, 28.13], [-6.53, 4.42, 28.11], [-6.3, 1.8, 27.29], [-0.83, 1.46, 27.57], [-4.74, 3.24, 27.07], [-10.3, 5.11, 26.98], [-3.13, 1.8, 26.72], [-8.7, 1.37, 26.99], [-1.61, 2.91, 26.62], [-7.01, 0.27, 26.47], [-8.32, 4.02, 26.37], [-2.81, 4.28, 26.53], [-0.01, 3.3, 25.81], [-5.44, 4.86, 25.85], [-10.55, 0.73, 24.9], [-9.14, 2.28, 25.05], [-7.45, 0.85, 24.69]], "relaxed_positions_A": [[-5.47, 2.21, 7.38], [-7.29, 1.21, 6.83], [-7.29, 0.01, 8.71], [-5.47, 3.87, 8.77], [-5.47, 2.57, 10.6], [-7.29, 1.28, 10.58], [-7.29, 0.0, 12.4], [-5.47, 3.87, 12.4], [-5.47, 2.58, 14.22], [-7.29, 1.29, 14.22], [-7.29, 0.0, 16.04], [-5.47, 3.87, 16.04], [-5.47, 2.58, 17.87], [-7.29, 1.29, 17.87], [-7.28, 5.14, 19.67], [-5.45, 3.87, 19.67], [-5.49, 2.58, 21.49], [-7.27, 1.3, 21.45], [-7.22, 0.06, 23.31], [-5.51, 3.73, 23.35], [-1.82, 2.21, 7.38], [-3.64, 1.21, 6.83], [-3.64, 0.01, 8.71], [-1.82, 3.87, 8.77], [-1.82, 2.57, 10.6], [-3.64, 1.28, 10.58], [-3.65, 0.0, 12.4], [-1.82, 3.87, 12.4], [-1.82, 2.58, 14.22], [-3.65, 1.29, 14.22], [-3.65, 0.0, 16.04], [-1.82, 3.87, 16.04], [-1.82, 2.58, 17.87], [-3.65, 1.29, 17.87], [-3.63, -0.0, 19.69], [-1.82, 3.85, 19.75], [-1.8, 2.56, 21.62], [-3.64, 1.26, 21.56], [-3.69, 4.77, 23.0], [-1.84, 3.8, 23.58], [-9.11, 2.21, 7.38], [-10.93, 1.21, 6.83], [-10.93, 0.01, 8.71], [-9.11, 3.87, 8.77], [-9.11, 2.57, 10.6], [-10.94, 1.28, 10.58], [-10.94, 0.0, 12.4], [-9.11, 3.87, 12.4], [-9.11, 2.58, 14.22], [-10.94, 1.29, 14.22], [-10.94, 0.0, 16.04], [-9.11, 3.87, 16.04], [-9.11, 2.58, 17.87], [-10.94, 1.29, 17.87], [-0.02, 0.01, 19.72], [-9.13, 3.88, 19.62], [-9.12, 2.56, 21.39], [-0.02, 1.28, 21.59], [-10.86, 0.07, 23.61], [-9.06, 3.99, 23.02], [-10.24, 1.96, 46.86], [-8.39, 0.84, 46.51], [-7.23, 2.43, 46.6], [-6.37, 5.0, 46.01], [-1.03, 3.84, 46.02], [-9.25, 4.19, 45.3], [-3.82, 4.04, 45.05], [-5.08, 0.22, 44.83], [-10.62, 2.88, 45.36], [-3.58, 1.36, 44.79], [-8.88, 1.65, 44.6], [-1.91, 5.09, 44.49], [-7.34, 3.13, 44.69], [-0.49, 1.53, 44.35], [-5.91, 1.64, 43.91], [-5.7, 4.3, 43.43], [-0.22, 4.0, 43.51], [-9.67, 0.35, 43.06], [-4.13, 2.75, 43.09], [-8.18, 3.95, 42.62], [-2.73, 4.37, 42.61], [-2.46, 1.69, 42.05], [-8.0, 1.41, 41.92], [-0.97, 3.23, 41.62], [-6.48, 5.13, 41.54], [-10.35, 1.76, 41.52], [-4.84, 1.45, 41.46], [-8.7, 2.86, 41.01], [-3.22, 0.34, 40.97], [-4.5, 4.11, 40.91], [-9.99, 4.3, 40.94], [-7.06, 3.37, 40.36], [-1.6, 4.89, 40.33], [-1.18, 2.27, 39.52], [-6.64, 0.83, 39.5], [-10.61, 0.64, 39.39], [-5.15, 2.55, 39.39], [-3.64, 0.92, 39.27], [-9.13, 2.36, 39.29], [-8.71, 4.97, 38.42], [-3.23, 3.45, 38.45], [-0.33, 4.24, 37.88], [-5.77, 4.05, 37.84], [-7.06, 0.33, 37.77], [-1.61, 2.84, 37.81], [-5.43, 1.41, 37.3], [-10.89, 1.73, 37.32], [-3.83, 5.13, 37.2], [-9.31, 3.22, 37.23], [-2.31, 1.47, 36.79], [-7.81, 1.75, 36.81], [-7.57, 4.38, 36.17], [-2.11, 3.98, 36.18], [-0.62, 0.37, 35.75], [-6.09, 2.82, 35.75], [-10.08, 3.97, 35.33], [-4.6, 4.36, 35.31], [-4.4, 1.71, 34.72], [-9.84, 1.45, 34.7], [-2.89, 3.21, 34.3], [-8.35, 5.13, 34.28], [-1.28, 1.77, 34.2], [-6.76, 1.46, 34.18], [-10.59, 2.86, 33.73], [-5.11, 0.34, 33.68], [-6.39, 4.11, 33.62], [-0.94, 4.3, 33.66], [-8.95, 3.37, 33.08], [-3.49, 4.89, 33.05], [-3.08, 2.27, 32.23], [-8.53, 0.83, 32.21], [-1.57, 0.64, 32.11], [-7.05, 2.55, 32.11], [-5.53, 0.92, 31.98], [-0.09, 2.36, 32.01], [-10.6, 4.97, 31.14], [-5.12, 3.45, 31.17], [-2.21, 4.28, 30.6], [-7.66, 4.08, 30.56], [-8.95, 0.35, 30.49], [-3.48, 2.87, 30.53], [-7.3, 1.45, 30.02], [-1.87, 1.77, 30.04], [-5.72, 5.15, 29.96], [-0.26, 3.24, 29.96], [-4.25, 1.52, 29.45], [-9.67, 1.81, 29.58], [-9.5, 4.41, 28.9], [-4.01, 4.04, 28.93], [-2.56, 0.46, 28.4], [-8.0, 2.86, 28.47], [-1.06, 3.98, 28.06], [-6.52, 4.43, 28.1], [-6.3, 1.84, 27.27], [-0.84, 1.5, 27.48], [-4.75, 3.29, 27.07], [-10.31, 5.15, 26.94], [-3.16, 1.86, 26.75], [-8.7, 1.4, 27.0], [-1.62, 2.96, 26.52], [-7.0, 0.31, 26.45], [-8.32, 4.04, 26.38], [-2.84, 4.33, 26.5], [0.03, 3.36, 25.82], [-5.44, 4.88, 25.85], [-10.52, 0.8, 24.91], [-9.12, 2.33, 25.08], [-7.45, 0.88, 24.7]], "largest_force_eV_per_A": 0.023}, "notes_on_the_results": {"warnings": ["Lu₂WO₆'s bare levels, and so the dipole, are those of its partly filled plane, and may be far from a real surface's. So may the line-up, where the crystals hardly bond.", "Alone, the slab of Lu₂WO₆ has rearranged, moving an atom of O by 1.2 Å. Its bare levels are that slab's, and the work is measured against it.", "The joined cell is the search's own, and wasn't started again from the lower bare film, so it may not be the lowest. A lower one would have a higher work, and could have another line-up and dipole.", "The comparison with measurements had each search's own bare slabs and joined cell, so it doesn't test a work that is found this way."], "why_null": "Values of lattice_lengths_A and fit that aren't known to be sound are left out."}, "run_times": ["structure search with the learned potential PET-MAD and D3 (168 atoms): 439 s on 16 vCPUs (Intel Xeon).", "r²SCAN+rVV10 potentials and edges of a bulk crystal in our DFT code (2 atoms): 5 s on 16 vCPUs (Intel Xeon).", "HSE06 band edges of a bulk crystal in our DFT code (2 atoms): 9 s on 16 vCPUs (AMD EPYC).", "r²SCAN+rVV10 potentials and edges of a bulk crystal in our DFT code (36 atoms): 31 s on 16 vCPUs (AMD EPYC).", "HSE06 band edges of a bulk crystal in our DFT code (36 atoms): 98 s on 60 vCPUs (AMD EPYC).", "r²SCAN+rVV10 relaxation of a slab in our DFT code, 6 runs (108 to 168 atoms): 649 to 4,972 s each on 16 vCPUs (Intel Xeon).", "r²SCAN+rVV10 single point of a slab in our DFT code, 4 runs (108 to 168 atoms): 163 to 1,261 s each on 16 vCPUs (Intel Xeon).", "r²SCAN+rVV10 relaxation of a slab in our DFT code (60 atoms): 65 s on 16 vCPUs (Intel Xeon).", "r²SCAN+rVV10 single point of a slab in our DFT code (60 atoms): 46 s on 16 vCPUs (Intel Xeon).", "r²SCAN+rVV10 relaxation of the film that starts from the table's slab in our DFT code (108 atoms): 1,169 s on 16 vCPUs (Intel Xeon).", "r²SCAN+rVV10 single point of the film that starts from the table's slab in our DFT code (108 atoms): 226 s on 16 vCPUs (Intel Xeon).", "HSE06 band edges of BeSe, at listed points and over the zone, in our DFT code (2 atoms): 7 s on 16 vCPUs (AMD EPYC).", "HSE06 band edges of Lu₂WO₆, at listed points and over the zone, in our DFT code (36 atoms): 32 s on 16 vCPUs (AMD EPYC)."]}